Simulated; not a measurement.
{"formula": "Ga2AsS4", "space_group": "P4/nnc", "property": "Bader charges", "method": {"name": "r²SCAN, with Bader's analysis of the density", "program": "our DFT code", "known_error": "In our tests on over 100 crystals, our DFT code's and VASP's mean charges of an element differed by 0.01 e in the median, and by about 0.3 e at most, in perchlorates, where our DFT code's match a calculation with all the electrons."}, "notes": ["A Bader charge is not an oxidation state: in a salt it's usually smaller, and in an alloy it also counts how the atoms share the space.", "Our own script averages the atoms' charges, and gives any maximum of the density on a bond between two like atoms of a non-metal or metalloid to those atoms.", "The remaining notes are on the crystal's structure and ground state.", "The gap in r²SCAN is typically 20 to 30% too narrow, by our tests."], "structure": {"origin_choice": 2, "cell": {"a": 7.228, "c": 12.093}, "sites": [["Ga", "4c", 0.25, 0.75, 0.75], ["Ga", "4d", 0.25, 0.75, 0], ["As", "4e", 0.25, 0.25, 0.138], ["S", "16k", 0.0745, 0.5886, 0.6264]], "relaxed_in": "r²SCAN", "starting_structure": "a guess, made by putting other elements into another crystal's structure, and relaxing or resizing it with learned potentials"}, "values": {"mean_charges_e": {"Ga": 1.31, "As": 0.68, "S": -0.83}, "mean_basin_volumes_Å3": {"Ga": 11.9, "As": 21.0, "S": 27.5}}, "ground_state": {"method": "r²SCAN", "program": "our DFT code", "energy_above_hull_meV_per_atom": 64, "magnetic_order": "none"}, "run_times": {"this_property": ["Our DFT code, r²SCAN single point with Bader charges (28 atoms, 75 k-points): 13 s on 16 vCPUs (AMD EPYC)."]}}